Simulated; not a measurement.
{"formula": "Hf3Ti2Ir3", "space_group": "P6_3/mcm", "property": "altermagnetism and spin splitting", "method": {"name": "r²SCAN", "program": "dft", "known_error": "Its classing of a given order agreed with a second analysis for all 137 antiferromagnets in our tests, so it is as sure as the calculated order and structure."}, "notes": ["In the calculated order, spins are parallel out to 2.62 Å, and opposed in all of the Ti–Ti pairs at 4.53 Å and in 3/4 at 5.23 Å. The real crystal's pattern can be another.", "The values leave out spin–orbit coupling."], "caution": "The crystal's structure or ground state is in some doubt; see the notes after the results.", "structure": {"cell": {"a": 7.85, "c": 5.236}, "sites": [["Hf", "6g", 0.2445, 0, 0.25], ["Ti", "4d", "1/3", "2/3", 0], ["Ir", "6g", 0.5963, 0, 0.25]], "relaxed_in": "r²SCAN", "starting_structure": "a guess, made by putting other elements into another crystal's structure, and relaxing or resizing it with learned potentials"}, "values": {"is_altermagnet": false, "largest_spin_moment_within_a_sphere_μB": 0.25}, "ground_state": {"method": "r²SCAN", "program": "dft", "energy_above_hull_meV_per_atom": 0, "magnetic_order": "antiferromagnetic", "kind_of_order_is_decided_in_this_method": false}, "notes_on_the_results": {"notes": ["It isn't an altermagnet, since an inversion takes one spin's atoms to the other's, which makes the two spins' bands the same at every k-point. None of the orders that were searched is one.", "The remaining notes are on the crystal's structure and ground state.", "The magnetic order is undecided, since the lowest states are too close to rank with confidence. DFT often gives a metal weak moments that the real one lacks, so this one's may not be real."]}}